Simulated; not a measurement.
{"material": "C2/c Cu₆Sn₅(001) on F-43m CdSe(110)", "family": "metals on semiconductors and insulators", "design": {"substrate": "CdSe F-43m", "film": "Cu6Sn5", "fit": 1}, "method": "One abrupt interface between two stoichiometric slabs in vacuum, at 0 K, with the film strained to the substrate. Indices are on the axes of each space group's standard setting. Each crystal was relaxed beforehand in r²SCAN+rVV10 in VASP. The learned potential PET-MAD ranked its faces and endings, and with D3 chose the arrangement, and but for magnetic metals and some other magnets set the film's thinning and inner displacements and each slab's far face, which DFT holds as they are. r²SCAN+rVV10 in our DFT code (PAW, 480 eV, dipole correction) relaxed up to 6 Å on each side of the interface, and the same atoms of each slab alone, for up to three pairs of endings. The values are those of the pair with the highest work of separation less the cost of its two cuts, which is the potential's less what the bare slabs gain in DFT. Band edges are those of the unstrained bulk crystals in HSE06, plus any spin–orbit shift from r²SCAN in VASP, lined up by the atoms' potentials in each slab's middle, and followed to the interface along any field there.", "check_against_measurements": {"summary": "The barriers were compared with published measurements on 249 pairs, whatever face was measured and with a pair's two barriers related by its measured gap, and were 0.45 eV off for electrons and 0.53 for holes (root mean square), with the largest misses on wide gaps. Their differences between two substrates under one metal beat predicting none, though for electrons only narrowly without the gaps of over 5 eV, but those between two metals on one substrate didn't: they were 0.44 eV off against 0.38, though 70% of those measured at 0.2 eV or more had the right sign. The works were compared with those of 62 pairs, mostly from liquid drops on ceramics or glass and then raised by 28% (the median by which the solid metals' calculated surface energies exceed their liquids' measured surface tensions), and were 0.76 J/m² too high on average, most of all on nitrides, SiC and diamond, and their differences were worse than predicting none (1.04 against 0.54 J/m²). The dipole is unchecked. Where two metals' barriers were calculated to differ by 0.65 eV or more, the measured difference was typically a third of that, so a ranking of metals is the calculation's, and may not hold in real contacts. The 25 electron barriers that were calculated at 0.6 eV or less, with 1.5 eV or more for holes, were 0.5 eV too low on average. About a fifth of the library was added after this comparison: most of its magnets, ordered alloys and semimetals, every crystal of over 24 atoms, and those with Pr, Nd or a noble gas. Eleven electron barriers with those metals, seven of them Cr's, were then 0.77 eV off, or 0.43 without Cr on BN, which was 2.2 eV too low. Three more were stopped unfinished.", "properties": {"electron barrier": {"bar": "missed, with an error in a change of substrate of 0.63 eV, against a bar of 0.40 and 1.31 for predicting no change", "least_change_taken_as_resolved": "0.65 eV"}, "hole barrier": {"bar": "missed, with an error in a change of substrate of 0.80 eV, against a bar of 0.40 and 1.71 for predicting no change", "least_change_taken_as_resolved": "0.8 eV"}}, "failed": {"a barrier's change between two metals on one substrate": "an error of 0.44 eV, against a bar of 0.40 and 0.38 for predicting no change", "work of separation": "an error in a change of 1.04 J/m², against a bar of 0.45 and 0.54 for predicting no change"}}, "known_limit": "Against measurements of liquid metals on crystals with a gap, this method's works of separation did worse than predicting no change. They are those of ideal, clean faces, and can be many times the measured ones, above all on diamond, SiC and nitrides. Our DFT code often warns that a k-mesh, which is shifted off Γ, lacks the crystal's symmetry. For 107 bulk crystals with that warning, the HSE06 gaps were within 0.1 eV of VASP's. Its effect on the slabs is untested.", "warnings": ["Nothing tests how far the two crystals would react in time, or whether this interface could be grown. Other faces, endings or oxygen contents can give very different values."], "caution": "Some of these results are doubtful; see the notes after them.", "substrate": {"formula": "CdSe", "space_group": "F-43m", "lattice_lengths_A": [6.111, 6.111, 6.111], "face": "(110)", "cells_in_the_ending": 1, "outer_planes_before_relaxing": "CdSe, CdSe at 2.2 Å", "on_the_relaxed_bare_face": "each element's outermost atom lies at a depth of 0.0 Å for Se and 0.7 Å for Cd", "hse06_gap_eV": 1.39, "r2scan_rvv10_gap_without_spin_orbit_coupling_eV": 1.01, "spin_orbit_coupling_included": true, "bare_ionisation_energy_eV": 6.18, "bare_electron_affinity_eV": 4.79}, "film": {"formula": "Cu6Sn5", "space_group": "C2/c", "lattice_lengths_A": [10.944, 7.237, 9.824], "face": "(001)", "cells_in_the_ending": 1, "outer_planes_before_relaxing": "Cu, Sn at 0.3 Å, Cu at 0.9 Å, CuSn at 1.4 Å", "on_the_relaxed_bare_face": "each element's outermost atom lies at a depth of 0.0 Å for Sn and 0.1 Å for Cu", "note": "The lattice lengths are the unstrained crystal's, and the bare levels the strained film's.", "bare_work_function_eV": 4.48}, "fit": "2 cells of Cu₆Sn₅(001) on 3 of CdSe(110), with [010] along [1-1-2], in 79.2 Å² and 132 atoms; the film is strained by +3.4% and −3.3% in the plane and +0.1% along its normal", "values": {"electron_barrier_eV": 0.15, "hole_barrier_eV": 1.24, "work_of_separation_J_per_m2": 0.9, "shortest_distance_across_A": 2.33, "interface_dipole_eV": -0.47}, "standard_errors": {"electron_barrier_eV": 0.2, "hole_barrier_eV": 0.2, "interface_dipole_eV": 0.2}, "definitions": {"electron_barrier_eV": "The substrate's conduction edge less the Fermi level.", "hole_barrier_eV": "The Fermi level less the substrate's valence edge.", "work_of_separation_J_per_m2": "The energy to part the interface into two relaxed slabs, with the film still strained.", "shortest_distance_across_A": "The shortest distance between an atom of the substrate and one of the film.", "interface_dipole_eV": "How far joining raises the film's levels against the substrate's, from where a common vacuum level puts them.", "standard_errors": "Rough allowances for tied endings, a field in a slab, charge in r²SCAN's bands or a semimetal's gap on the k-mesh. They aren't statistical, and leave out the method's own error."}, "search": ["the learned potential PET-MAD, with D3's dispersion, relaxed 96 placings of 3 pairs of endings, and has a work of separation of 1.04 J/m² for this one", "CdSe ends, before relaxing and in one cell of its face, in CdSe, CdSe at 2.2 Å", "Cu₆Sn₅ ends, before relaxing and in one cell of its face, in Cu, Sn at 0.3 Å, Cu at 0.9 Å, CuSn at 1.4 Å"], "other_endings": ["in the same DFT with Cu₆Sn₅ ending in Cu, CuSn at 0.9 Å, Sn at 1.3 Å, Cu at 2.1 Å, which ranks 0.05 J/m² behind: electron barrier 0.16 eV, hole barrier 1.23 eV, dipole −0.54 eV and work of separation 0.90 J/m², with a bare work function of 4.41 eV for Cu₆Sn₅ and Cu–Se nearest across (its joined cell's furthest atom, of Cd, moved 0.41 Å; less sure, for charge in r²SCAN's own bands)", "in the same DFT with Cu₆Sn₅ ending in CuSn, Sn at 0.6 Å, Cu at 1.3 Å, Sn at 1.7 Å, which ranks 0.20 J/m² behind: electron barrier 0.05 eV, hole barrier 1.34 eV, dipole −0.29 eV and work of separation 0.69 J/m², with a bare work function of 4.55 eV for Cu₆Sn₅ and Cu–Se nearest across (its joined cell's furthest atom, of Sn, moved 0.70 Å; less sure, for charge in r²SCAN's own bands)"], "bonding": "shortest distance across 2.33 Å (Cu–Se, the film's atom first); contacts within 1.17 times their covalent radii and 0.7 Å of both atoms' shortest: Cu–Se 6.3 per nm² at 2.33–2.75 Å, Cu–Cd 3.8 per nm² at 2.75–3.06 Å, Sn–Cd 3.8 per nm² at 2.79–2.97 Å", "structure": {"cell_A": [[4.321, 6.111, 0.0], [-8.642, 6.111, 0.0], [0.0, 0.0, 50.4]], "symbols": "Cd Se Cd Se Cd Se Cd Se Cd Se Cd Se Cd Se Cd Se Cd Se Cd Se Cd Se Cd Se Cd Se Cd Se Cd Se Cd Se Cd Se Cd Se Cd Se Cd Se Cd Se Cd Se Cd Se Cd Se Cd Se Cd Se Cd Se Cd Se Cd Se Cd Se Cd Se Cd Se Cd Se Sn Cu Sn Cu Sn Cu Cu Sn Cu Sn Cu Sn Cu Sn Cu Sn Cu Cu Sn Cu Sn Cu Sn Cu Sn Cu Sn Cu Cu Sn Cu Sn Cu Sn Cu Sn Cu Sn Cu Cu Sn Cu Sn Cu Sn Cu Sn Cu Sn Cu Cu Sn Cu Sn Cu Sn Cu Sn Cu Sn Cu Cu Sn Cu Sn Cu", "substrate_atoms": 66, "positions_from_the_learned_potential_A": [[-4.32, 6.59, 7.53], [-2.15, 7.8, 6.8], [-2.16, 9.18, 9.03], [-4.32, 10.71, 9.2], [-4.32, 6.15, 11.35], [-2.16, 7.68, 11.26], [-2.16, 9.17, 13.46], [-4.32, 10.69, 13.46], [-4.32, 6.11, 15.62], [-2.16, 7.64, 15.62], [-2.16, 9.17, 17.78], [-4.32, 10.69, 17.78], [-4.32, 6.11, 19.94], [-2.16, 7.64, 19.94], [-2.16, 9.17, 22.1], [-4.32, 10.69, 22.1], [-4.42, 6.16, 24.19], [-2.19, 7.57, 24.2], [-2.21, 9.06, 26.35], [-4.29, 10.69, 26.47], [-4.57, 5.77, 28.46], [-2.4, 7.37, 28.43], [0.0, 0.48, 7.53], [-6.48, 7.8, 6.8], [2.17, 3.07, 9.03], [0.0, 4.6, 9.2], [0.01, 0.04, 11.35], [-6.48, 7.68, 11.26], [2.16, 3.06, 13.46], [-0.0, 4.58, 13.46], [0.0, 0.0, 15.62], [-6.48, 7.64, 15.62], [2.16, 3.06, 17.78], [-0.0, 4.58, 17.78], [-0.0, 0.0, 19.94], [-6.48, 7.64, 19.94], [2.16, 3.06, 22.1], [-0.0, 4.58, 22.1], [-8.61, 6.09, 24.27], [-6.52, 7.74, 24.37], [2.1, 3.16, 26.55], [-0.01, 4.75, 26.55], [-4.32, 12.21, 28.61], [-6.38, 7.76, 28.8], [0.0, 6.59, 7.53], [-2.15, 1.69, 6.8], [-2.16, 3.07, 9.03], [-4.32, 4.6, 9.2], [0.01, 6.15, 11.35], [-2.16, 1.57, 11.26], [-2.16, 3.06, 13.46], [-4.32, 4.58, 13.46], [0.0, 6.11, 15.62], [2.16, 7.64, 15.62], [-2.16, 3.06, 17.78], [-4.32, 4.58, 17.78], [0.0, 6.11, 19.94], [-2.16, 1.53, 19.94], [-2.16, 3.06, 22.1], [-4.32, 4.58, 22.1], [0.02, 6.09, 24.26], [2.19, 7.61, 24.21], [-2.08, 3.19, 26.22], [-4.39, 4.46, 26.22], [0.06, 6.27, 28.85], [-2.12, 1.57, 28.29], [0.91, 3.8, 43.6], [-3.47, 8.6, 43.14], [0.58, 7.2, 43.24], [-5.41, 9.88, 42.32], [-2.5, 6.38, 42.21], [1.52, 5.28, 41.4], [-4.54, 7.8, 40.97], [-0.86, 3.95, 40.98], [-0.36, 6.58, 40.57], [-0.1, 9.2, 39.98], [-2.36, 7.72, 39.67], [1.86, 6.29, 38.87], [-4.18, 9.01, 38.62], [-1.53, 5.61, 38.34], [2.64, 4.16, 37.56], [-1.8, 8.79, 37.24], [0.67, 5.35, 36.65], [-1.62, 4.09, 36.18], [1.16, 8.01, 36.19], [-1.19, 6.66, 35.74], [-3.6, 5.54, 35.18], [-2.99, 8.13, 34.79], [-0.22, 4.66, 34.02], [-4.78, 9.47, 33.78], [-0.7, 8.12, 33.55], [2.11, 4.64, 32.67], [-3.82, 7.29, 32.35], [0.28, 6.19, 31.9], [0.67, 8.68, 31.45], [-2.13, 4.83, 31.51], [-1.54, 7.45, 30.9], [0.74, 4.01, 30.46], [-3.47, 8.75, 30.09], [-1.25, 9.91, 43.6], [-1.31, 2.49, 43.14], [-5.9, 7.2, 43.24], [-3.25, 3.77, 42.32], [-0.34, 0.27, 42.21], [-4.96, 5.28, 41.4], [-2.38, 1.69, 40.97], [-3.02, 10.06, 40.98], [-6.84, 6.58, 40.57], [2.06, 3.09, 39.98], [-0.2, 1.61, 39.67], [-4.62, 6.29, 38.87], [-2.02, 2.9, 38.62], [-3.69, 11.72, 38.34], [-3.84, 4.16, 37.56], [0.36, 2.68, 37.24], [-5.82, 5.35, 36.65], [-3.78, 10.2, 36.18], [-5.32, 8.01, 36.19], [-7.67, 6.66, 35.74], [2.87, 5.52, 35.12], [-0.78, 2.02, 34.8], [-2.42, 10.77, 34.07], [-2.62, 3.34, 33.86], [-7.13, 8.15, 33.47], [-4.43, 4.66, 32.86], [-1.62, 1.17, 32.4], [-6.22, 6.14, 32.0], [-5.77, 8.67, 31.17], [-4.18, 10.92, 31.29], [0.62, 1.35, 30.92], [-5.52, 4.06, 30.45], [-1.45, 2.68, 30.23]], "relaxed_positions_A": [[-4.32, 6.59, 7.53], [-2.15, 7.8, 6.8], [-2.16, 9.18, 9.03], [-4.32, 10.71, 9.2], [-4.32, 6.15, 11.35], [-2.16, 7.68, 11.26], [-2.16, 9.17, 13.46], [-4.32, 10.69, 13.46], [-4.32, 6.11, 15.62], [-2.16, 7.64, 15.62], [-2.16, 9.17, 17.78], [-4.32, 10.69, 17.78], [-4.32, 6.11, 19.94], [-2.16, 7.64, 19.94], [-2.16, 9.17, 22.1], [-4.32, 10.69, 22.1], [-4.42, 6.17, 24.2], [-2.19, 7.57, 24.2], [-2.22, 9.05, 26.37], [-4.29, 10.7, 26.47], [-4.59, 5.75, 28.48], [-2.43, 7.35, 28.43], [0.0, 0.48, 7.53], [-6.48, 7.8, 6.8], [2.17, 3.07, 9.03], [0.0, 4.6, 9.2], [0.01, 0.04, 11.35], [-6.48, 7.68, 11.26], [2.16, 3.06, 13.46], [0.0, 4.58, 13.46], [0.0, 0.0, 15.62], [-6.48, 7.64, 15.62], [2.16, 3.06, 17.78], [0.0, 4.58, 17.78], [0.0, 0.0, 19.94], [-6.48, 7.64, 19.94], [2.16, 3.06, 22.1], [0.0, 4.58, 22.1], [-8.61, 6.1, 24.28], [-6.53, 7.74, 24.35], [2.09, 3.17, 26.55], [-0.01, 4.76, 26.53], [-4.34, 12.24, 28.62], [-6.38, 7.78, 28.78], [0.0, 6.59, 7.53], [-2.15, 1.69, 6.8], [-2.16, 3.07, 9.03], [-4.32, 4.6, 9.2], [0.01, 6.15, 11.35], [-2.16, 1.57, 11.26], [-2.16, 3.06, 13.46], [-4.32, 4.58, 13.46], [0.0, 6.11, 15.62], [2.16, 7.64, 15.62], [-2.16, 3.06, 17.78], [-4.32, 4.58, 17.78], [0.0, 6.11, 19.94], [-2.16, 1.53, 19.94], [-2.16, 3.06, 22.1], [-4.32, 4.58, 22.1], [0.02, 6.1, 24.27], [2.19, 7.61, 24.2], [-2.09, 3.2, 26.22], [-4.4, 4.46, 26.2], [0.03, 6.28, 28.86], [-2.15, 1.58, 28.29], [0.93, 3.78, 43.62], [-3.46, 8.58, 43.16], [0.6, 7.19, 43.25], [-5.39, 9.86, 42.33], [-2.49, 6.37, 42.23], [1.53, 5.26, 41.42], [-4.53, 7.79, 40.99], [-0.84, 3.94, 41.0], [-0.34, 6.57, 40.58], [-0.09, 9.19, 39.99], [-2.34, 7.71, 39.69], [1.88, 6.28, 38.88], [-4.17, 9.0, 38.63], [-1.52, 5.59, 38.35], [2.65, 4.14, 37.58], [-1.79, 8.78, 37.26], [0.68, 5.34, 36.67], [-1.6, 4.08, 36.2], [1.17, 7.99, 36.2], [-1.18, 6.65, 35.75], [-3.59, 5.53, 35.2], [-2.99, 8.1, 34.8], [-0.22, 4.64, 34.03], [-4.76, 9.46, 33.8], [-0.69, 8.11, 33.57], [2.13, 4.62, 32.68], [-3.82, 7.27, 32.35], [0.29, 6.18, 31.91], [0.68, 8.67, 31.46], [-2.12, 4.81, 31.5], [-1.52, 7.45, 30.93], [0.75, 3.99, 30.45], [-3.46, 8.73, 30.09], [-1.23, 9.9, 43.62], [-1.3, 2.47, 43.16], [-5.89, 7.19, 43.25], [-3.23, 3.75, 42.33], [-0.33, 0.26, 42.23], [-4.95, 5.26, 41.42], [-2.37, 1.67, 40.99], [-3.0, 10.05, 41.0], [-6.82, 6.57, 40.58], [2.07, 3.07, 39.99], [-0.18, 1.6, 39.69], [-4.6, 6.28, 38.88], [-2.01, 2.89, 38.63], [-3.68, 11.71, 38.35], [-3.83, 4.14, 37.58], [0.38, 2.67, 37.26], [-5.8, 5.34, 36.67], [-3.76, 10.19, 36.2], [-5.31, 7.99, 36.2], [-7.66, 6.65, 35.75], [2.88, 5.51, 35.13], [-0.77, 2.01, 34.82], [-2.4, 10.74, 34.09], [-2.62, 3.31, 33.87], [-7.12, 8.16, 33.48], [-4.41, 4.66, 32.87], [-1.62, 1.14, 32.41], [-6.22, 6.14, 32.02], [-5.77, 8.65, 31.16], [-4.18, 10.91, 31.26], [0.61, 1.33, 30.95], [-5.54, 4.05, 30.48], [-1.44, 2.66, 30.22]], "largest_force_eV_per_A": 0.033}, "notes_on_the_results": {"warnings": ["The Fermi level has reached r²SCAN's own conduction band, whose carriers hold it back, so the barriers are less sure. The edges are read just behind the relaxed atoms."]}, "run_times": ["structure search with the learned potential PET-MAD and D3 (132 atoms): 373 s on 16 vCPUs (AMD EPYC).", "r²SCAN+rVV10 potentials and edges of a bulk crystal in our DFT code (2 atoms): 6 s on 16 vCPUs (Intel Xeon).", "HSE06 band edges of a bulk crystal in our DFT code (2 atoms): 11 s on 16 vCPUs (Intel Xeon).", "r²SCAN+rVV10 relaxation of a slab in our DFT code, 7 runs (66 to 132 atoms): 34 to 915 s each on 16 vCPUs (AMD EPYC, Intel Xeon).", "r²SCAN+rVV10 single point of a slab in our DFT code, 3 runs (132 atoms): 413 to 479 s each on 60 vCPUs (Intel Xeon).", "r²SCAN+rVV10 single point of a slab in our DFT code, 4 runs (66 atoms): 82 to 255 s each on 16 vCPUs (AMD EPYC, Intel Xeon)."]}